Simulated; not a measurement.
{"formula": "FrTlI2", "space_group": "R-3m", "property": "orbital make-up of the electronic states", "method": {"name": "r²SCAN+rVV10, with Löwdin's projections of the states", "program": "our DFT code", "known_error": "In our tests on 61 crystals, our DFT code and VASP agreed within 0.05 eV on a centre and 1 point on a share nine times in ten, but another choice of orbitals often changes a share by 10 to 60% of itself, and typically moves a centre by 0.1 eV, or by 0.3 for an early metal's d and 0.7 for a metal's p."}, "notes": ["Our DFT code projects the states on free atoms' orbitals, made orthogonal by Löwdin's method, and our own script averages over energy, so counts and shares are approximate.", "A shell's centre is the mean energy of the middle 80% of its filled states, over all its element's atoms, and its marks are the means around their 10% and 90% points. Its count includes its share of the bonds, so a formally empty shell has one too.", "Energies are from the valence-band top, and states are counted down to −17 eV. A shell may have gaps between its marks, so its centre is a mean and needn't be a level. Weight in a distant band can pull a mark far out, and the centre too.", "The shares of the highest filled and the lowest empty state are means over any states that are degenerate with them. Those within 0.3 eV can differ, since a flatter band nearby can outweigh that state.", "The rest of the states lies in shells that aren't named, such as most elements' outer s, or in no orbital, as between the atoms. Most metals' empty p shells aren't projected on, so their neighbours' counts and shares take in part of that weight.", "These states are calculated without spin–orbit coupling, which would split I 5p and Tl 6p.", "The remaining notes are on the crystal's structure and ground state.", "Nearly all the compounds of Fr from which the hull is built are copies of like elements' compounds, so a missing competing phase is likelier than usual.", "Without spin–orbit coupling, the gap in r²SCAN+rVV10 of a halide of Tl or Pb is typically about 10% too narrow.", "With spin–orbit coupling a gap in r²SCAN+rVV10 is usually too narrow, so it needn't be nearer the real one than the gap without."], "values": {"filled_shells": {"Tl 6s": {"electrons_per_atom": 2.0, "centre_eV": -3.66, "lower_mark_eV": -4.3, "upper_mark_eV": -0.1}, "Tl 6p": {"electrons_per_atom": 0.9, "centre_eV": null, "lower_mark_eV": null, "upper_mark_eV": -1.0}, "I 5p": {"electrons_per_atom": 5.5, "centre_eV": -0.98, "lower_mark_eV": -2.1, "upper_mark_eV": -0.3}}, "shares_within_0.3_eV_of_the_valence_band_top_percent": {"I 5p": 76, "Tl 6s": 20, "the rest": 3}, "shares_within_0.3_eV_of_the_conduction_band_bottom_percent": {"Tl 6p": 67, "I 5p": 3, "the rest": 29}, "shares_of_the_highest_filled_state_percent": {"I 5p": 77, "Tl 6s": 21, "the rest": 3}, "shares_of_the_lowest_empty_state_percent": {"Tl 6p": 66, "I 5p": 1, "the rest": 33}}, "structure": {"cell": {"a": 5.172, "c": 25.951}, "sites": [["Fr", "3a", 0, 0, 0], ["Tl", "3b", 0, 0, 0.5], ["I", "6c", 0, 0, 0.2391]], "relaxed_in": "r²SCAN+rVV10", "starting_structure": "a guess, made by putting other elements into another crystal's structure, with its cell estimated from like compounds, by learned potentials and a fit to DFT's volumes"}, "ground_state": {"method": "r²SCAN+rVV10", "program": "our DFT code", "energy_above_hull_meV_per_atom": 53, "magnetic_order": "none"}, "notes_on_the_results": {"notes": ["Part of Tl 6p lies far down, among the s bands, which pull its lower mark down to −11.3 eV, and can pull its centre too, which comes out at −2.73 eV, so neither is given as a value."]}, "run_times": {"this_property": ["Our DFT code, r²SCAN+rVV10 single point with density of states (4 atoms, 6×6×6 k-mesh, 13×13×13 k-mesh for the density of states): 23 s on 16 vCPUs (Intel Xeon)."]}}